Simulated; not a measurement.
{"material": "P4/nmm Ba₂OTe(001) on Fd-3m Si(100)", "family": "junctions of semiconductors and insulators", "design": {"substrate": "Si", "film": "Ba2OTe", "fit": 1}, "method": "One abrupt interface between two stoichiometric slabs in vacuum, at 0 K, with the film strained to the substrate. Indices are on the axes of each space group's standard setting. Each crystal was relaxed beforehand in r²SCAN+rVV10 in VASP. The learned potential PET-MAD ranked its faces and endings, and with D3 chose the arrangement, and but for magnetic metals and some other magnets set the film's thinning and inner displacements and each slab's far face, which DFT holds as they are. r²SCAN+rVV10 in our DFT code (PAW, 480 eV, dipole correction) relaxed up to 6 Å on each side of the interface, and the same atoms of each slab alone, for up to three pairs of endings. The values are those of the pair with the highest work of separation less the cost of its two cuts, which is the potential's less what the bare slabs gain in DFT. Band edges are those of the unstrained bulk crystals in HSE06, plus any spin–orbit shift from r²SCAN in VASP, lined up by the atoms' potentials in each slab's middle, and followed to the interface along any field there.", "check_against_measurements": {"summary": "The valence offsets were compared with published measurements on 103 pairs, whatever face was measured, and the conduction offsets on 40, many of them derived from measured gaps. They were 0.91 and 0.93 eV off (root mean square). Half of the valence offsets were within 0.38 eV, but 19 missed by over 1 eV, and the worst by 3.9 eV. Sorted afterwards, those with a face that is said to be made neutral by a partly filled plane, or with a warning of a field, did no better than predicting no change, and those with a gap of over 6 eV were about 1.2 eV off. The work and the dipole are unchecked. About a fifth of the library was added after this comparison: most of its magnets, ordered alloys and semimetals, every crystal of over 24 atoms, and those with Pr, Nd or a noble gas.", "properties": {"valence offset": {"bar": "missed, with a mean error in a change of 0.92 eV, against a bar of 0.35 and 1.76 for predicting no change", "least_change_taken_as_resolved": "0.95 eV"}, "conduction offset": {"bar": "missed, with a mean error in a change of 0.70 eV, against a bar of 0.35 and 1.42 for predicting no change", "least_change_taken_as_resolved": "0.95 eV"}}}, "known_limit": "Our DFT code often warns that a k-mesh, which is shifted off Γ, lacks the crystal's symmetry. For 107 bulk crystals with that warning, the HSE06 gaps were within 0.1 eV of VASP's. Its effect on the slabs is untested.", "warnings": ["Nothing tests how far the two crystals would react in time, or whether this interface could be grown. Other faces, endings or oxygen contents can give very different values."], "caution": "Some of these results are doubtful; see the notes after them.", "substrate": {"formula": "Si", "space_group": "Fd-3m", "lattice_lengths_A": [5.431, 5.431, 5.431], "face": "(100)", "cells_in_the_ending": 1, "outer_planes_before_relaxing": "Si, Si at 1.4 Å, Si at 2.7 Å", "hse06_gap_eV": 1.12, "r2scan_rvv10_gap_without_spin_orbit_coupling_eV": 0.72, "spin_orbit_coupling_included": false, "bare_ionisation_energy_eV": 5.19, "bare_electron_affinity_eV": 4.07}, "film": {"formula": "Ba2OTe", "space_group": "P4/nmm", "lattice_lengths_A": [5.042, 5.042, 9.982], "face": "(001)", "cells_in_the_ending": 1, "outer_planes_before_relaxing": "Ba, Te at 0.4 Å, O at 2.4 Å", "on_the_relaxed_bare_face": "each element's outermost atom lies at a depth of 0.0 Å for Ba, 0.3 Å for Te and 2.4 Å for O", "note": "The lattice lengths are the unstrained crystal's, and the bare levels the strained film's.", "hse06_gap_eV": 2.42, "r2scan_rvv10_gap_without_spin_orbit_coupling_eV": 2.1, "spin_orbit_coupling_included": true, "bare_ionisation_energy_eV": 4.46, "bare_electron_affinity_eV": 2.04}, "fit": "5 cells of Ba₂OTe(001) on 9 of Si(100), with [2-10] along [011], in 132.7 Å² and 251 atoms; the film is strained by +2.2% and +2.2% in the plane and −0.7% along its normal", "values": {"valence_offset_eV": -1.44, "conduction_offset_eV": -0.14, "work_of_separation_J_per_m2": 0.71, "shortest_distance_across_A": 2.7, "interface_dipole_eV": -2.17, "alignment": "between types I and II, as the two conduction edges are nearly level"}, "standard_errors": {}, "definitions": {"valence_offset_eV": "The film's valence edge less the substrate's.", "conduction_offset_eV": "The film's conduction edge less the substrate's.", "work_of_separation_J_per_m2": "The energy to part the interface into two relaxed slabs, with the film still strained.", "shortest_distance_across_A": "The shortest distance between an atom of the substrate and one of the film.", "interface_dipole_eV": "How far joining raises the film's levels against the substrate's, from where a common vacuum level puts them."}, "search": ["the learned potential PET-MAD, with D3's dispersion, relaxed 32 placings, and has a work of separation of 0.69 J/m² for this one", "Si ends, before relaxing and in one cell of its face, in Si, Si at 1.4 Å, Si at 2.7 Å", "Ba₂OTe ends, before relaxing and in one cell of its face, in Ba, Te at 0.4 Å, O at 2.4 Å", "the far face of Si, away from the interface, is capped with hydrogen, which the count of atoms includes"], "other_endings": [], "bonding": "shortest distance across 2.70 Å (Te–Si, the film's atom first); contacts within 1.17 times their covalent radii and 0.7 Å of both atoms' shortest: Te–Si 3.0 per nm² at 2.70–2.78 Å, Ba–Si 8.3 per nm² at 3.15–3.72 Å", "structure": {"cell_A": [[11.521, 0.0, 0.0], [0.0, 11.521, 0.0], [0.0, 0.0, 56.0]], "symbols": "Si Si Si Si Si Si Si Si Si Si Si Si Si Si Si Si Si H H Si Si Si Si Si Si Si Si Si Si Si Si Si Si Si Si Si H H Si Si Si Si Si Si Si Si Si Si Si Si Si Si Si Si Si H H Si Si Si Si Si Si Si Si Si Si Si Si Si Si Si Si Si H H Si Si Si Si Si Si Si Si Si Si Si Si Si Si Si Si Si H H Si Si Si Si Si Si Si Si Si Si Si Si Si Si Si Si Si H H Si Si Si Si Si Si Si Si Si Si Si Si Si Si Si Si Si H H Si Si Si Si Si Si Si Si Si Si Si Si Si Si Si Si Si H H Si Si Si Si Si Si Si Si Si Si Si Si Si Si Si Si Si H H Ba Te O Ba Ba O Te Ba Ba Te O Ba Ba O Te Ba Ba Te O Ba Ba O Te Ba Ba Te O Ba Ba O Te Ba Ba Te O Ba Ba O Te Ba Ba Te O Ba Ba O Te Ba Ba Te O Ba Ba O Te Ba Ba Te O Ba Ba O Te Ba Ba Te O Ba Ba O Te Ba Ba Te O Ba Ba O Te Ba", "substrate_atoms": 171, "positions_from_the_learned_potential_A": [[1.92, 2.22, 8.55], [11.52, 1.9, 9.84], [0.0, 11.5, 11.2], [1.92, 0.0, 12.56], [1.92, 1.92, 13.91], [0.0, 1.92, 15.27], [0.0, 0.0, 16.63], [1.92, 11.52, 17.98], [1.92, 1.92, 19.34], [0.0, 1.92, 20.7], [0.0, 11.52, 22.06], [1.92, 0.0, 23.42], [1.92, 1.92, 24.77], [11.52, 1.96, 26.11], [11.47, 0.02, 27.4], [1.82, 11.4, 28.8], [1.09, 1.91, 29.53], [1.91, 3.69, 8.33], [1.92, 1.66, 7.18], [1.92, 6.06, 8.55], [11.52, 5.74, 9.84], [0.0, 3.82, 11.2], [1.92, 3.84, 12.56], [1.92, 5.76, 13.91], [0.0, 5.76, 15.27], [0.0, 3.84, 16.63], [1.92, 3.84, 17.98], [1.92, 5.76, 19.34], [0.0, 5.76, 20.7], [0.0, 3.84, 22.06], [1.92, 3.84, 23.42], [1.92, 5.76, 24.77], [0.01, 5.79, 26.06], [0.02, 3.92, 27.43], [1.94, 3.92, 28.82], [1.49, 5.64, 30.35], [1.91, 7.53, 8.33], [1.92, 5.5, 7.18], [1.92, 9.9, 8.55], [11.52, 9.58, 9.84], [0.0, 7.66, 11.2], [1.92, 7.68, 12.56], [1.92, 9.6, 13.91], [0.0, 9.6, 15.27], [0.0, 7.68, 16.63], [1.92, 7.68, 17.98], [1.92, 9.6, 19.34], [0.0, 9.6, 20.7], [0.0, 7.68, 22.06], [1.92, 7.68, 23.42], [1.92, 9.6, 24.77], [11.51, 9.56, 26.13], [0.05, 7.61, 27.5], [1.9, 7.6, 29.04], [1.01, 9.6, 30.1], [1.91, 11.37, 8.33], [1.92, 9.34, 7.18], [5.76, 2.22, 8.55], [3.84, 1.9, 9.84], [3.84, 11.5, 11.2], [5.76, 0.0, 12.56], [5.76, 1.92, 13.91], [3.84, 1.92, 15.27], [3.84, 11.52, 16.63], [5.76, 0.0, 17.98], [5.76, 1.92, 19.34], [3.84, 1.92, 20.7], [3.84, 0.0, 22.06], [5.76, 0.0, 23.42], [5.76, 1.92, 24.77], [3.83, 1.91, 26.16], [3.81, 11.48, 27.51], [5.67, 11.52, 28.95], [4.93, 1.84, 30.25], [5.75, 3.69, 8.33], [5.76, 1.66, 7.18], [5.76, 6.06, 8.55], [3.84, 5.74, 9.84], [3.84, 3.82, 11.2], [5.76, 3.84, 12.56], [5.76, 5.76, 13.91], [3.84, 5.76, 15.27], [3.84, 3.84, 16.63], [5.76, 3.84, 17.98], [5.76, 5.76, 19.34], [3.84, 5.76, 20.7], [3.84, 3.84, 22.06], [5.76, 3.84, 23.42], [5.76, 5.76, 24.77], [3.85, 5.78, 26.19], [3.91, 3.83, 27.55], [5.83, 3.7, 28.96], [6.72, 5.81, 29.41], [5.75, 7.53, 8.33], [5.76, 5.5, 7.18], [5.76, 9.9, 8.55], [3.84, 9.58, 9.84], [3.84, 7.66, 11.2], [5.76, 7.68, 12.56], [5.76, 9.6, 13.91], [3.84, 9.6, 15.27], [3.84, 7.68, 16.63], [5.76, 7.68, 17.98], [5.76, 9.6, 19.34], [3.84, 9.6, 20.7], [3.84, 7.68, 22.06], [5.76, 7.68, 23.42], [5.76, 9.6, 24.77], [3.83, 9.57, 26.15], [3.82, 7.71, 27.6], [5.83, 7.86, 28.85], [6.7, 9.7, 30.0], [5.75, 11.37, 8.33], [5.76, 9.34, 7.18], [9.6, 2.22, 8.55], [7.68, 1.9, 9.84], [7.68, 11.5, 11.2], [9.6, 0.0, 12.56], [9.6, 1.92, 13.91], [7.68, 1.92, 15.27], [7.68, 11.52, 16.63], [9.6, 0.0, 17.98], [9.6, 1.92, 19.34], [7.68, 1.92, 20.7], [7.68, 0.0, 22.06], [9.6, 0.0, 23.42], [9.6, 1.92, 24.77], [7.68, 1.85, 26.11], [7.65, 0.01, 27.62], [9.66, 11.48, 28.92], [10.32, 2.02, 30.04], [9.6, 3.69, 8.33], [9.6, 1.66, 7.18], [9.6, 6.06, 8.55], [7.68, 5.74, 9.84], [7.68, 3.82, 11.2], [9.6, 3.84, 12.56], [9.6, 5.76, 13.91], [7.68, 5.76, 15.27], [7.68, 3.84, 16.63], [9.6, 3.84, 17.98], [9.6, 5.76, 19.34], [7.68, 5.76, 20.7], [7.68, 3.84, 22.06], [9.6, 3.84, 23.42], [9.6, 5.76, 24.77], [7.68, 5.72, 26.13], [7.68, 3.73, 27.47], [9.61, 3.89, 28.78], [8.97, 5.75, 30.06], [9.6, 7.53, 8.33], [9.6, 5.5, 7.18], [9.6, 9.9, 8.55], [7.68, 9.58, 9.84], [7.68, 7.66, 11.2], [9.6, 7.68, 12.56], [9.6, 9.6, 13.91], [7.68, 9.6, 15.27], [7.68, 7.68, 16.63], [9.6, 7.68, 17.98], [9.6, 9.6, 19.34], [7.68, 9.6, 20.7], [7.68, 7.68, 22.06], [9.6, 7.68, 23.42], [9.6, 9.6, 24.77], [7.68, 9.67, 26.12], [7.71, 7.72, 27.39], [9.6, 7.65, 28.76], [10.12, 9.48, 30.11], [9.6, 11.37, 8.33], [9.6, 9.34, 7.18], [5.49, 0.9, 48.82], [2.04, 2.05, 48.5], [5.5, 0.9, 46.45], [4.33, 3.2, 45.57], [3.17, 11.26, 45.58], [2.03, 2.05, 44.73], [5.49, 0.89, 42.64], [2.03, 2.05, 42.3], [5.49, 0.89, 38.98], [2.03, 2.05, 38.63], [5.49, 0.89, 36.55], [4.37, 3.21, 35.77], [3.2, 11.26, 35.73], [2.05, 2.09, 34.89], [5.57, 1.12, 32.8], [2.19, 2.17, 32.47], [7.8, 7.81, 48.82], [4.34, 8.96, 48.5], [7.8, 7.81, 46.45], [6.63, 10.11, 45.57], [5.48, 6.66, 45.58], [4.34, 8.96, 44.73], [7.79, 7.81, 42.64], [4.33, 8.96, 42.3], [7.79, 7.81, 38.98], [4.34, 8.96, 38.63], [7.79, 7.81, 36.55], [6.62, 10.06, 35.76], [5.49, 6.67, 35.74], [4.31, 8.99, 34.81], [7.65, 7.76, 33.13], [4.43, 8.92, 32.37], [0.88, 10.11, 48.82], [8.95, 11.26, 48.5], [0.89, 10.12, 46.45], [11.24, 0.89, 45.57], [10.09, 8.96, 45.58], [8.95, 11.26, 44.73], [0.88, 10.11, 42.64], [8.94, 11.26, 42.3], [0.88, 10.11, 38.98], [8.95, 11.26, 38.63], [0.88, 10.11, 36.55], [11.24, 0.9, 35.68], [10.06, 8.96, 35.79], [8.93, 11.21, 34.93], [1.18, 10.15, 32.69], [8.7, 11.08, 32.46], [3.19, 5.5, 48.82], [11.26, 6.66, 48.5], [3.19, 5.51, 46.45], [2.03, 7.8, 45.57], [0.87, 4.35, 45.58], [11.25, 6.65, 44.73], [3.18, 5.5, 42.64], [11.25, 6.65, 42.3], [3.18, 5.5, 38.98], [11.25, 6.65, 38.63], [3.18, 5.5, 36.55], [2.01, 7.81, 35.65], [0.87, 4.39, 35.71], [11.21, 6.64, 34.89], [3.1, 5.6, 32.53], [10.94, 6.97, 32.43], [10.1, 3.2, 48.82], [6.65, 4.35, 48.5], [10.1, 3.21, 46.45], [8.94, 5.5, 45.57], [7.78, 2.05, 45.58], [6.64, 4.35, 44.73], [10.1, 3.2, 42.64], [6.64, 4.35, 42.3], [10.1, 3.2, 38.98], [6.64, 4.35, 38.63], [10.1, 3.2, 36.55], [8.91, 5.54, 35.78], [7.8, 2.01, 35.73], [6.64, 4.34, 34.9], [10.08, 2.75, 32.57], [6.77, 4.42, 32.46]], "relaxed_positions_A": [[1.92, 2.22, 8.55], [11.52, 1.9, 9.84], [0.0, 11.5, 11.2], [1.92, 0.0, 12.56], [1.92, 1.92, 13.91], [0.0, 1.92, 15.27], [0.0, 0.0, 16.63], [1.92, 11.52, 17.98], [1.92, 1.92, 19.34], [0.0, 1.92, 20.7], [0.0, 11.52, 22.06], [1.92, 0.0, 23.42], [1.92, 1.92, 24.77], [11.52, 1.97, 26.12], [11.48, 0.01, 27.39], [1.82, 11.41, 28.8], [1.08, 1.91, 29.57], [1.91, 3.69, 8.33], [1.92, 1.66, 7.18], [1.92, 6.06, 8.55], [11.52, 5.74, 9.84], [0.0, 3.82, 11.2], [1.92, 3.84, 12.56], [1.92, 5.76, 13.91], [0.0, 5.76, 15.27], [0.0, 3.84, 16.63], [1.92, 3.84, 17.98], [1.92, 5.76, 19.34], [0.0, 5.76, 20.7], [0.0, 3.84, 22.06], [1.92, 3.84, 23.42], [1.92, 5.76, 24.77], [0.01, 5.79, 26.08], [0.03, 3.92, 27.46], [1.96, 3.91, 28.86], [1.49, 5.65, 30.36], [1.91, 7.53, 8.33], [1.92, 5.5, 7.18], [1.92, 9.9, 8.55], [11.52, 9.58, 9.84], [0.0, 7.66, 11.2], [1.92, 7.68, 12.56], [1.92, 9.6, 13.91], [0.0, 9.6, 15.27], [0.0, 7.68, 16.63], [1.92, 7.68, 17.98], [1.92, 9.6, 19.34], [0.0, 9.6, 20.7], [0.0, 7.68, 22.06], [1.92, 7.68, 23.42], [1.92, 9.6, 24.77], [11.51, 9.55, 26.13], [0.05, 7.61, 27.52], [1.9, 7.6, 29.05], [1.0, 9.6, 30.11], [1.91, 11.37, 8.33], [1.92, 9.34, 7.18], [5.76, 2.22, 8.55], [3.84, 1.9, 9.84], [3.84, 11.5, 11.2], [5.76, 0.0, 12.56], [5.76, 1.92, 13.91], [3.84, 1.92, 15.27], [3.84, 11.52, 16.63], [5.76, 0.0, 17.98], [5.76, 1.92, 19.34], [3.84, 1.92, 20.7], [3.84, 0.0, 22.06], [5.76, 0.0, 23.42], [5.76, 1.92, 24.77], [3.83, 1.91, 26.16], [3.81, 11.48, 27.51], [5.66, 11.54, 28.95], [4.94, 1.86, 30.26], [5.75, 3.69, 8.33], [5.76, 1.66, 7.18], [5.76, 6.06, 8.55], [3.84, 5.74, 9.84], [3.84, 3.82, 11.2], [5.76, 3.84, 12.56], [5.76, 5.76, 13.91], [3.84, 5.76, 15.27], [3.84, 3.84, 16.63], [5.76, 3.84, 17.98], [5.76, 5.76, 19.34], [3.84, 5.76, 20.7], [3.84, 3.84, 22.06], [5.76, 3.84, 23.42], [5.76, 5.76, 24.77], [3.85, 5.78, 26.19], [3.9, 3.83, 27.54], [5.83, 3.73, 28.94], [6.73, 5.84, 29.45], [5.75, 7.53, 8.33], [5.76, 5.5, 7.18], [5.76, 9.9, 8.55], [3.84, 9.58, 9.84], [3.84, 7.66, 11.2], [5.76, 7.68, 12.56], [5.76, 9.6, 13.91], [3.84, 9.6, 15.27], [3.84, 7.68, 16.63], [5.76, 7.68, 17.98], [5.76, 9.6, 19.34], [3.84, 9.6, 20.7], [3.84, 7.68, 22.06], [5.76, 7.68, 23.42], [5.76, 9.6, 24.77], [3.83, 9.57, 26.15], [3.82, 7.71, 27.61], [5.82, 7.88, 28.87], [6.72, 9.74, 29.99], [5.75, 11.37, 8.33], [5.76, 9.34, 7.18], [9.6, 2.22, 8.55], [7.68, 1.9, 9.84], [7.68, 11.5, 11.2], [9.6, 0.0, 12.56], [9.6, 1.92, 13.91], [7.68, 1.92, 15.27], [7.68, 11.52, 16.63], [9.6, 0.0, 17.98], [9.6, 1.92, 19.34], [7.68, 1.92, 20.7], [7.68, 0.0, 22.06], [9.6, 0.0, 23.42], [9.6, 1.92, 24.77], [7.68, 1.85, 26.12], [7.66, 0.0, 27.63], [9.68, 11.48, 28.91], [10.32, 2.03, 30.06], [9.6, 3.69, 8.33], [9.6, 1.66, 7.18], [9.6, 6.06, 8.55], [7.68, 5.74, 9.84], [7.68, 3.82, 11.2], [9.6, 3.84, 12.56], [9.6, 5.76, 13.91], [7.68, 5.76, 15.27], [7.68, 3.84, 16.63], [9.6, 3.84, 17.98], [9.6, 5.76, 19.34], [7.68, 5.76, 20.7], [7.68, 3.84, 22.06], [9.6, 3.84, 23.42], [9.6, 5.76, 24.77], [7.68, 5.72, 26.14], [7.7, 3.73, 27.47], [9.62, 3.9, 28.8], [8.98, 5.75, 30.08], [9.6, 7.53, 8.33], [9.6, 5.5, 7.18], [9.6, 9.9, 8.55], [7.68, 9.58, 9.84], [7.68, 7.66, 11.2], [9.6, 7.68, 12.56], [9.6, 9.6, 13.91], [7.68, 9.6, 15.27], [7.68, 7.68, 16.63], [9.6, 7.68, 17.98], [9.6, 9.6, 19.34], [7.68, 9.6, 20.7], [7.68, 7.68, 22.06], [9.6, 7.68, 23.42], [9.6, 9.6, 24.77], [7.68, 9.67, 26.13], [7.72, 7.72, 27.4], [9.6, 7.63, 28.78], [10.1, 9.49, 30.09], [9.6, 11.37, 8.33], [9.6, 9.34, 7.18], [5.49, 0.92, 48.87], [2.04, 2.08, 48.56], [5.49, 0.93, 46.51], [4.33, 3.22, 45.63], [3.17, 11.29, 45.64], [2.03, 2.07, 44.78], [5.49, 0.92, 42.69], [2.03, 2.07, 42.35], [5.49, 0.92, 39.03], [2.03, 2.07, 38.69], [5.49, 0.92, 36.6], [4.36, 3.24, 35.8], [3.2, 11.29, 35.75], [2.05, 2.1, 34.92], [5.56, 1.09, 32.83], [2.21, 2.22, 32.49], [7.79, 7.84, 48.87], [4.34, 8.99, 48.56], [7.8, 7.84, 46.51], [6.63, 10.14, 45.63], [5.48, 6.68, 45.64], [4.33, 8.99, 44.78], [7.79, 7.83, 42.69], [4.33, 8.99, 42.35], [7.79, 7.83, 39.03], [4.34, 8.99, 38.69], [7.79, 7.83, 36.6], [6.63, 10.09, 35.77], [5.49, 6.71, 35.74], [4.3, 9.01, 34.83], [7.63, 7.82, 33.11], [4.41, 8.96, 32.37], [0.88, 10.14, 48.87], [8.95, 11.29, 48.56], [0.89, 10.15, 46.51], [11.24, 0.92, 45.63], [10.08, 8.99, 45.64], [8.94, 11.29, 44.78], [0.88, 10.14, 42.69], [8.94, 11.29, 42.35], [0.88, 10.14, 39.03], [8.94, 11.29, 38.69], [0.88, 10.14, 36.6], [11.25, 0.92, 35.72], [10.06, 8.98, 35.8], [8.94, 11.24, 34.94], [1.13, 10.18, 32.74], [8.77, 11.17, 32.47], [3.19, 5.53, 48.87], [11.25, 6.68, 48.56], [3.19, 5.54, 46.51], [2.02, 7.83, 45.63], [0.87, 4.38, 45.64], [11.25, 6.68, 44.78], [3.18, 5.53, 42.69], [11.24, 6.68, 42.35], [3.18, 5.53, 39.03], [11.25, 6.68, 38.69], [3.18, 5.53, 36.6], [2.01, 7.84, 35.68], [0.87, 4.42, 35.73], [11.2, 6.67, 34.91], [3.12, 5.65, 32.61], [10.95, 6.96, 32.44], [10.1, 3.23, 48.87], [6.65, 4.38, 48.56], [10.1, 3.23, 46.51], [8.94, 5.53, 45.63], [7.78, 2.07, 45.64], [6.64, 4.38, 44.78], [10.09, 3.23, 42.69], [6.64, 4.38, 42.35], [10.09, 3.23, 39.03], [6.64, 4.38, 38.69], [10.09, 3.23, 36.6], [8.91, 5.56, 35.79], [7.81, 2.04, 35.75], [6.64, 4.37, 34.92], [10.1, 2.87, 32.66], [6.74, 4.44, 32.48]], "largest_force_eV_per_A": 0.048}, "notes_on_the_results": {"warnings": ["The joined cell has next to no gap in r²SCAN, so the offsets depend on how the states there are filled.", "The joined cell has rearranged, moving an atom of Si in Si by 1.2 Å, and another search could end elsewhere.", "Alone, the slab of Si has rearranged, moving an atom of Si by 1.2 Å. Its bare levels are that slab's, and the work is measured against it."]}, "run_times": ["structure search with the learned potential PET-MAD and D3 (251 atoms): 630 s on 16 vCPUs (AMD EPYC).", "r²SCAN+rVV10 potentials and edges of a bulk crystal in our DFT code, 2 runs (2 to 8 atoms): 5 to 6 s each on 16 vCPUs (AMD EPYC, Intel Xeon).", "HSE06 band edges of a bulk crystal in our DFT code, 2 runs (2 to 8 atoms): 6 to 8 s each on 16 vCPUs (AMD EPYC, Intel Xeon).", "r²SCAN+rVV10 relaxation of a slab in our DFT code, 3 runs (80 to 251 atoms): 94 to 568 s each on 16 vCPUs (AMD EPYC).", "r²SCAN+rVV10 single point of a slab in our DFT code, 3 runs (80 to 251 atoms): 42 to 239 s each on 16 vCPUs (AMD EPYC, Intel Xeon)."]}